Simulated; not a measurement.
{"film": "amorphous In–Al–Zn oxide (In:Al:Zn = 3:1:2)", "defect": "an oxygen vacancy", "series": "Oxygen vacancies in amorphous In–Al–Zn oxide (In:Al:Zn = 3:1:2), from site to site", "method": "Plane-wave PAW DFT in our DFT code, at the one k-point (¼, ¼, ¼) and at the film's own fixed lattice. r²SCAN found the structures, with the middle of a smooth cutoff at 330 eV in the searches and then at 540 eV. HSE06, DD-PBE0 and HISS are single points at those structures, at 510 eV. DD-PBE0 has 1/ε∞ = 0.274 of exact exchange, by the film's calculated ε∞, and HISS is a double range-separated hybrid. An even number of electrons was relaxed without spin, and then tested for a lower magnetic state in r²SCAN, but in the hybrids only at saddles with a narrow gap. \"HSE06, relaxed\" is no single point, but has each structure converged again in HSE06. At each charge DFT relaxed starting structures about the site, and for a full shell that stayed there a learned potential proposed more. The lowest form at the site was taken, which needn't be the lowest in the cell. Where hops were searched, it then settled, step by step, into any lower minimum that it reaches with its electrons kept, either over less than 0.2 eV or, if that minimum is no hop away, by a way no higher than its lowest hop. Values are for the settled form unless they say otherwise. A vacancy lies at that O site of the perfect film which is left over when all O are matched to those by the least movement, so it can move while trapped electrons stay on some of the same metals. An ionised one often settles at another site, and its main level then includes that move. Annealing, which wasn't done, would let an ionised one find lower sites and the glass close up further about it, and so raise its levels. Where no other start held two electrons, some moved metals or an O by 1 to 3 Å to make room for them, and how fast such a form arises is unknown. A hop moves an O or H by over 1.5 Å to another site, or changes what an H is bonded to. It keeps any trapped electrons at every minimum and saddle on its way, and in r²SCAN has a barrier back of at least 0.15 eV. Its barrier is r²SCAN's highest saddle over the start, with no zero-point energy or correction for images. Where it has several, those within 0.1 eV of that one were tested too, and some lower ones, as where its prefactor is large. Its rate adds the waiting time over any of them that lengthens the wait by a quarter or more in some method. An untested one may still be the slowest. A rate is along that one way, and counts no time in any minimum but the start. A hop's end may fall further. A single hop may be undone, so these aren't the activation energies of diffusion. Climbing-image nudged elastic bands (NEBs) ran towards the likeliest neighbouring minima. A saddle was sought at each hump, and any that converged was relaxed down both sides, until saddles, or NEBs with no hump, joined the two ends, or a few rounds had run. The lowest hops found are given, with each sort of end in turn. Rates are from harmonic transition-state theory with quantum modes and no thermal expansion, times Skodje and Truhlar's tunnelling factor for a parabolic barrier. A prefactor is one saddle's rate divided by exp(−barrier/kT), so it includes the zero-point energy, which the barrier leaves out. Every method's rate has r²SCAN's prefactor, in which any other mode within 15 cm⁻¹ of zero counts as 15. The modes are the whole cell's, at the lower cutoff. Structures and charges are r²SCAN's. A metal counts as bonded to O and to H within 2.65 and 2.45 Å for In, 2.35 and 2.2 Å for Al and 2.5 and 2.25 Å for Zn. A bond to O is broken or made if it passes that by 0.15 Å on both sides. Coordinates are in Å from the O, the vacant site, the H or the middle of two H.", "film's_making": "The film is modelled by 6 cubic and periodic cells of 154 atoms, with no surface and no hydrogen of their own. They're fully oxidised (In at +3, Al at +3, Zn at +2), so no cation dopes them, and they have no carriers. A learned potential cooled each from a melt, at 30 K/ps from 1,900 to 700 K, at no pressure. Its cations began mixed at random, and cells so small can't show whether they would separate. r²SCAN relaxed the cells to zero pressure, though a cube keeps a shear stress, mostly of 1 to 2 GPa, and aged them: it put a vacancy (neutral, and +2) or a proton at each O, or a hydride beside each metal atom, relaxed, undid that and relaxed again, and kept forms that were over 0.04 eV lower with no O–O or metal–metal bond. A wider search can still find lower ones. A sputtered or ALD film isn't made so, and its structure may differ.", "known_errors": "A random sample of defects was repeated, across some tens of amorphous oxides of In or Sn with various other cations. At the same structures, 55 r²SCAN barriers differed in VASP by 0.04 eV (root mean square; 5% of their mean). Against the RPA at the same structures, 227 barriers differed by 14% of their mean in r²SCAN, 8% in HSE06, 7% in DD-PBE0 and 18% in HISS (root mean squares). On average r²SCAN's were 7% lower, and HISS's 7% higher. The following tests are of the same methods in amorphous In–Ga–Zn oxides, and not in this film. At 34 sites r²SCAN's search was repeated with twice the effort and another seed. Of their 50 lowest barriers, 37 stayed within 0.05 eV. The rest moved by a median of 24%, and three several-fold, mostly as the defect began in another form. At the full cutoff and with opposite finite differences, 12 hops' r²SCAN prefactors moved by 0.08 of a decade (root mean square; 20%), but the harmonic approximation itself wasn't tested. Converged again in cells eight times as large, in r²SCAN at the lower cutoff, 61 barriers moved by 0.10 eV (root mean square; 12% of their mean), and most where the defect rearranges the film widely. Nine more had saddles whose filled level lay over r²SCAN's conduction edge or within 0.3 eV of it, and at least four of those ionised. Even with their electrons kept at the defect, the nine fell by 25% on average (17% in HSE06 at those structures), and two by over 75%. ", "lab_check": "Nothing that this method gives for defects in this film has been checked against measurements. Against six measured amorphous oxides with Sn or Mg, HSE06's gaps were on average 31% too narrow, and HISS's and DD-PBE0's 12 and 15% off (root mean squares). What follows is of the same method in oxides of In, Ga and Zn alone. We found no measured barrier or rate that is known to be this defect's, so these values are unchecked. Models of films' anneals and transistors' drift that were built on like calculations have missed their tests against measurements.", "cell": {"atoms": "In33 Al11 Zn22 O88", "side_Å": 12.61, "film's_density_g/cm³": 5.88}, "site": "cell 5, site 128 (In3), an O that was chosen at random, apart from its cell's others", "charges": [{"charge": "+2", "start": {"vacant_O_site_in_the_perfect_film": {"its_metals_(and_how_many_O_each_has)": "In at 2.06 Å (4 O), In at 2.06 Å (5 O), In at 2.14 Å (6 O)", "Bader_charge_e": -1.28, "electron's_potential_energy_over_the_mean_at_O_eV": 0.35}}, "search": "12 relaxations at neighbouring places, 21 NEBs and 24 saddles", "hops": [{"hop": "the vacancy moves", "saddles_on_the_way": 1, "film's_change": {"furthest_move": "O by 1.90 Å", "move_over_0.5_Å": "1 O", "bonds_broken": "1 In–O and 3 Zn–O", "bonds_made": "1 In–O and 2 Zn–O"}, "saddle": {"its_unstable_mode_moves_most": "O", "moving_O's_metals": "In at 2.06 Å (4 O), In at 2.07 Å (5 O)", "atoms_within_3.5_Å_of_the_moving_O_xyz": "O 0.00 0.00 0.00; In 0.04 0.78 1.90; In -1.50 0.39 -1.38; O -0.88 -1.52 -2.14; In 1.18 -1.75 -1.89; O -2.37 1.86 -0.15; O 1.64 -0.32 2.54; O 2.02 -2.33 -0.08; O 1.48 2.75 0.49; In 2.68 1.57 -0.83; O 2.93 -0.43 -1.55; Zn 1.71 -2.25 1.88; In -1.78 -2.62 1.28", "imaginary_wavenumber_cm⁻¹": 91}, "end": {"metals_about_the_emptied_site": "In3Zn"}, "end_over_the_start_eV": {"r²SCAN": -0.55, "HSE06": -0.71, "DD-PBE0": -0.74, "HISS": -0.92, "HSE06, relaxed": -0.71}, "barrier_eV": {"r²SCAN": 0.23, "HSE06": 0.16, "DD-PBE0": 0.15, "HISS": 0.09, "HSE06, relaxed": 0.15}, "barrier's_range_across_methods": {"eV": 0.14, "percent_of_their_mean": 89}, "zero-point_change_eV": 0.02, "rates": {"100 °C": {"prefactor_THz": 4.8, "log10_of_the_rate_per_second": {"r²SCAN": 9.6, "HSE06": 10.5, "DD-PBE0": 10.6, "HISS": 11.5, "HSE06, relaxed": 10.7}, "range_in_decades": 1.9}, "250 °C": {"prefactor_THz": 5.6, "log10_of_the_rate_per_second": {"r²SCAN": 10.5, "HSE06": 11.2, "DD-PBE0": 11.3, "HISS": 11.9, "HSE06, relaxed": 11.3}, "range_in_decades": 1.3}, "400 °C": {"prefactor_THz": 6.0, "log10_of_the_rate_per_second": {"r²SCAN": 11.1, "HSE06": 11.6, "DD-PBE0": 11.6, "HSE06, relaxed": 11.7}, "range_in_decades": 0.6}}, "notes": ["No rate is given where the highest saddle counted, with its zero-point energy, is under 2kT, or where it would pass kT/h, as the theory then fails."]}, {"hop": "the vacancy moves", "saddles_on_the_way": 1, "film's_change": {"furthest_move": "O by 2.53 Å", "move_over_0.5_Å": "3 O", "bonds_broken": "4 In–O and 1 Zn–O", "bonds_made": "2 In–O and 2 Zn–O"}, "saddle": {"its_unstable_mode_moves_most": "O", "moving_O's_metals": "In at 2.16 Å (5 O), In at 2.16 Å (5 O), In at 2.44 Å (5 O)", "atoms_within_3.5_Å_of_the_moving_O_xyz": "O 0.00 0.00 0.00; In 0.67 0.00 -2.05; In 1.90 0.37 0.96; In -0.99 1.89 1.18; O 2.54 0.31 -1.17; In 0.12 -2.78 0.56; O 1.02 2.17 1.55; O -1.42 0.10 -2.56; O -1.88 0.40 2.25; O -1.10 -2.64 -1.12; O 0.86 -0.41 2.93; In -2.70 -1.20 -1.41; Al -0.87 -0.77 3.06; O -0.97 -2.36 2.28; In -2.16 1.93 -1.90", "imaginary_wavenumber_cm⁻¹": 106}, "end": {"metals_about_the_emptied_site": "In3"}, "end_over_the_start_eV": {"r²SCAN": -0.25, "HSE06": -0.41, "DD-PBE0": -0.43, "HISS": -0.56, "HSE06, relaxed": -0.41}, "barrier_eV": {"r²SCAN": 0.34, "HSE06": 0.31, "DD-PBE0": 0.33, "HISS": 0.39, "HSE06, relaxed": 0.31}, "barrier's_range_across_methods": {"eV": 0.08, "percent_of_their_mean": 23}, "zero-point_change_eV": -0.02, "rates": {"100 °C": {"prefactor_THz": 9.0, "log10_of_the_rate_per_second": {"r²SCAN": 8.3, "HSE06": 8.7, "DD-PBE0": 8.6, "HISS": 7.7, "HSE06, relaxed": 8.8}, "range_in_decades": 1.0}, "250 °C": {"prefactor_THz": 8.4, "log10_of_the_rate_per_second": {"r²SCAN": 9.6, "HSE06": 9.9, "DD-PBE0": 9.8, "HISS": 9.2, "HSE06, relaxed": 9.9}, "range_in_decades": 0.7}, "400 °C": {"prefactor_THz": 8.2, "log10_of_the_rate_per_second": {"r²SCAN": 10.3, "HSE06": 10.6, "DD-PBE0": 10.5, "HISS": 10.0, "HSE06, relaxed": 10.6}, "range_in_decades": 0.6}}}, {"hop": "the vacancy moves", "saddles_on_the_way": 4, "at_the_highest": "a rearrangement on the way", "film's_change": {"furthest_move": "O by 2.87 Å", "move_over_0.5_Å": "3 O and 1 Zn", "bonds_broken": "4 In–O and 3 Zn–O", "bonds_made": "4 In–O and 3 Zn–O"}, "saddle": {"its_unstable_mode_moves_most": "Zn", "moving_O's_metals": "In at 2.07 Å (5 O), In at 2.11 Å (4 O), In at 2.40 Å (7 O)", "atoms_within_3.5_Å_of_the_moving_O_xyz": "O 0.00 0.00 0.00; In -1.17 -1.15 1.27; In -0.81 1.74 -0.87; In 1.72 -0.16 -1.67; Zn 1.84 -0.56 1.69; O 1.21 2.04 -1.22; O -2.62 -0.97 -0.39; O 2.74 -0.84 0.05; O 0.44 -1.37 2.75; O 0.07 -1.29 -2.83; Zn -1.81 -1.38 -2.19", "imaginary_wavenumber_cm⁻¹": 75}, "end": {"metals_about_the_emptied_site": "In3"}, "end_over_the_start_eV": {"r²SCAN": 0.07, "HSE06": -0.05, "DD-PBE0": -0.07, "HISS": -0.14, "HSE06, relaxed": -0.08}, "barrier_eV": {"r²SCAN": 0.75, "HSE06": 0.72, "DD-PBE0": 0.71, "HISS": 0.71, "HSE06, relaxed": 0.74}, "barrier's_range_across_methods": {"eV": 0.04, "percent_of_their_mean": 6}, "zero-point_change_eV": 0.01, "other_saddles_that_slow_it": [{"over_r²SCAN's_highest_eV": {"r²SCAN": -0.04, "HSE06": -0.04, "DD-PBE0": -0.03, "HISS": -0.04}, "imaginary_wavenumber_cm⁻¹": 61, "zero-point_change_eV": 0.03, "prefactor_THz": {"100 °C": 0.83, "250 °C": 0.98, "400 °C": 1.0}}], "rates": {"100 °C": {"prefactor_THz": 4.1, "log10_of_the_rate_per_second": {"r²SCAN": 2.1, "HSE06": 2.6, "DD-PBE0": 2.5, "HISS": 2.7, "HSE06, relaxed": 2.2}, "range_in_decades": 0.6}, "250 °C": {"prefactor_THz": 4.5, "log10_of_the_rate_per_second": {"r²SCAN": 5.0, "HSE06": 5.3, "DD-PBE0": 5.3, "HISS": 5.4, "HSE06, relaxed": 5.1}, "range_in_decades": 0.4}, "400 °C": {"prefactor_THz": 4.7, "log10_of_the_rate_per_second": {"r²SCAN": 6.6, "HSE06": 6.8, "DD-PBE0": 6.8, "HISS": 6.9, "HSE06, relaxed": 6.6}, "range_in_decades": 0.3}}, "notes": ["Its rates count the other saddle given too, while the barrier and the prefactor beside them are those of r²SCAN's highest alone. A height over it is from single points at both saddles, as the search left them, with spin tested only at a narrow gap. Relaxed HSE06 takes HSE06's."]}]}, {"charge": "0", "start": {"vacant_O_site_in_the_perfect_film": {"its_metals_(and_how_many_O_each_has)": "In at 2.06 Å (4 O), In at 2.06 Å (5 O), In at 2.14 Å (6 O)", "Bader_charge_e": -1.28, "electron's_potential_energy_over_the_mean_at_O_eV": 0.35}, "trapped_electrons": {"of_the_highest_filled_level": "In with 4 O has 21% (and gains 0.61 e), In with 4 O has 16% (and gains 0.43 e)", "closest_of_those_metals": "In–In at 3.07 Å, against 3.61 in the perfect film"}}, "search": "13 relaxations at neighbouring places, 14 NEBs and 16 saddles", "ionising": "It can give electrons to the conduction band. In r²SCAN the lowest such way found has its top 0.55 eV over the start. That is only an upper bound, and has no rate, since the band lies well over its true edge at this k-point. That way is lower than any hop that was found at this charge, so in r²SCAN it would probably ionise first.", "hops": [{"hop": "the vacancy moves", "saddles_on_the_way": 2, "at_the_highest": "a rearrangement on the way", "film's_change": {"furthest_move": "O by 2.31 Å", "move_over_0.5_Å": "3 O, 1 Zn, 2 In and 1 Al", "bonds_broken": "2 In–O and 1 Zn–O", "bonds_made": "2 In–O and 1 Zn–O"}, "saddle": {"its_unstable_mode_moves_most": "O", "moving_O's_metals": "Al at 1.76 Å (4 O), In at 2.11 Å (4 O)", "atoms_within_3.5_Å_of_the_moving_O_xyz": "O 0.00 0.00 0.00; Al -0.06 0.49 1.69; In 0.52 -2.05 -0.08; O 1.70 0.50 2.01; O -0.95 2.00 1.67; O -0.46 -1.91 -2.02; In 2.68 1.31 0.16; Zn -2.89 -0.13 0.89; In -1.95 -0.41 -2.30; O 0.43 2.48 -1.77; In -0.28 3.09 0.10; O -0.88 -0.17 3.12; O -2.96 -1.22 -0.70; O 2.51 -2.20 0.96", "imaginary_wavenumber_cm⁻¹": 102}, "end": {"trapped_electrons": {"of_the_highest_filled_level": "In with 4 O has 20% (and gains 0.74 e), In with 4 O has 12% (and gains 0.42 e)", "closest_of_those_metals": "In–In at 2.90 Å, against 3.71 in the perfect film"}, "metals_about_the_emptied_site": "In2Al"}, "end_over_the_start_eV": {"r²SCAN": 1.66, "HSE06": 1.59, "DD-PBE0": 1.6, "HISS": 1.72, "HSE06, relaxed": 1.53}, "barrier_eV": {"r²SCAN": 1.94, "HSE06": 1.89, "DD-PBE0": 1.91, "HISS": 2.01, "HSE06, relaxed": 1.9}, "barrier's_range_across_methods": {"eV": 0.12, "percent_of_their_mean": 6}, "zero-point_change_eV": -0.03, "other_saddles_that_slow_it": [{"over_r²SCAN's_highest_eV": {"r²SCAN": -0.22, "HSE06": 0.06, "DD-PBE0": 0.15, "HISS": 0.41}, "imaginary_wavenumber_cm⁻¹": 146, "zero-point_change_eV": -0.09, "prefactor_THz": {"100 °C": 840.0, "250 °C": 630.0, "400 °C": 550.0}}], "rates": {"100 °C": {"prefactor_THz": 51.0, "log10_of_the_rate_per_second": {"DD-PBE0": -13.0, "HISS": -17.7, "HSE06, relaxed": -12.0}, "range_in_decades": 5.7}, "250 °C": {"prefactor_THz": 48.0, "log10_of_the_rate_per_second": {"DD-PBE0": -5.2, "HISS": -8.5, "HSE06, relaxed": -4.7}, "range_in_decades": 3.8}, "400 °C": {"prefactor_THz": 47.0, "log10_of_the_rate_per_second": {"DD-PBE0": -1.0, "HISS": -3.4, "HSE06, relaxed": -0.6}, "range_in_decades": 2.8}}, "notes": ["Its rates count the other saddle given too, while the barrier and the prefactor beside them are those of r²SCAN's highest alone. A height over it is from single points at both saddles, as the search left them, with spin tested only at a narrow gap. Relaxed HSE06 takes HSE06's.", "It has no rate in r²SCAN and HSE06, where at another of its saddles the highest filled level lies over the conduction edge or within 0.3 eV of it."]}], "notes": ["The search went on past any minimum in which its electrons stayed on the same two metals, or in the same lone pair of a Sn, Sb or Ge, and counted that as its own site."]}], "note_on_the_runs": "A run of rough relaxations has up to four, with the time of all and the steps of the longest.", "run_times": ["rough r²SCAN relaxations of a search, in our DFT code, 7 runs (153 atoms): 203 to 1,461 s each on 4 vCPUs (AMD EPYC, Intel Xeon).", "rough r²SCAN bands, with their saddles and descents, in our DFT code, 35 runs (153 atoms): 171 to 6,516 s each on 4 vCPUs (AMD EPYC, Intel Xeon).", "r²SCAN saddle search and single point, in our DFT code, 5 runs (153 atoms): 286 to 533 s each on 8 vCPUs (Intel Xeon).", "single points in HSE06, DD-PBE0, HISS, with the search for lower states, in our DFT code, 8 runs (153 atoms): 39 to 55 s each on one H100.", "HSE06 saddle search and single point, in our DFT code, 4 runs (153 atoms): 26 to 45 s each on one H100.", "r²SCAN relaxation and single point, in our DFT code, 4 runs (153 atoms): 224 to 370 s each on 8 vCPUs (AMD EPYC, Intel Xeon).", "HSE06 relaxation and single point, in our DFT code, 4 runs (153 atoms): 22 to 38 s each on one H100.", "the whole cell's rough r²SCAN force constants, by finite differences, in our DFT code, 8 runs (153 atoms): 141 to 181 s each on one H100.", "single points in r²SCAN, HSE06, DD-PBE0, HISS, with the search for lower states, in our DFT code, 5 runs (153 atoms): 37 to 95 s each on one H100."]}